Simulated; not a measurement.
{"reaction": "Al(CH3)2Cl + BBr3 → Al(CH3)BrCl + BBr2CH3", "what": "Exchange of ligands in the gas: CH3 on Al changes places with Br on the B of BBr3.", "about": "One reaction of two uncharged molecules in the gas. The first is a precursor for atomic layer or chemical vapour deposition, a fragment of one or the product of its earlier exchanges, and the other a co-reactant, etchant, by-product or radical that it may meet. Such reactions run where doses overlap, and are only analogues of those on a surface. The reaction was listed by rule, so the same pair may react faster in another way, and its molecules may never have been made. Each is taken as a monomer, though some, such as BH3 and many of Al's, dimerise. Formulas show which atoms are joined, and no multiple bonds.", "method": {"program": "PySCF 2.15.1, in Gaussian basis sets with density fitting. Elements beyond Kr have scalar-relativistic core potentials, and lighter ones no relativity.", "search": "The learned potential OrbMol-v2 searched each molecule's shapes, conformers and spins. It sought the path from random guesses with the bonds half made, and by drawing the free molecules together, and followed each saddle down on both sides. Isomers of one complex are taken to interconvert freely.", "structures": "The lowest few forms of each molecule and the lowest path's saddles were relaxed in ωB97X-D3(BJ), in def2-TZVP with def2-SVP on C and H. So were that path's intermediates, and the reactants' complex and the deepest one where the potential binds them by over 34 kJ/mol, in one whole spin. That functional also gave the harmonic vibrations (by finite differences), the dipoles, the Mayer bond orders and the Hirshfeld charges, whose free atoms are spherical, spin-restricted Hartree–Fock ones.", "energies": "Single points on those structures in def2-TZVPD, with no counterpoise correction. ωB97M-V is the main method, and each molecule has the spin that is lowest in it. Open shells are unrestricted, and so is a singlet saddle, pair's complex or molecule with a partly filled d shell, where ωB97X-D3(BJ) finds that lower. Those states were tested for stability only in that functional, from which the others start. The d⁰ molecules of Cr, Ru and Os were tested too, unless a doubt says otherwise, but are taken as open shells only where all four functionals prefer that by 8 kJ/mol or more, since exact exchange favours it. Other singlet molecules are restricted and untested. r²SCAN has no exact exchange, and usually puts barriers too low. Spin–orbit coupling is left out, but for the levels of free O, OH and halogen atoms, which are from separate first-order PBE0 runs in our DFT code.", "CCSD(T)": "On restricted Hartree–Fock orbitals with a frozen core, in def2-TZVPP, plus MP2's change on going to def2-QZVPP. It isn't extrapolated to a complete basis. Transition metals' outer s and p shells, and the d shells of Ga to Br and In to I, are correlated in these valence bases with no counterpoise correction, which overbinds their saddles and complexes (by up to 26 kJ/mol, or 39%, in a few tests in MP2).", "thermal_terms": "Ideal gases at 1 bar, of rigid rotors with unscaled harmonic vibrations, each in one conformer. The entropy of modes under about 100 cm⁻¹ is damped by Grimme's formula. All the methods share these terms.", "rates": "Transition-state theory from the free reactants over each saddle, with Eckart's tunnelling. That is in series with their meeting, as hard spheres 5 Å across, and with the products' parting, by detailed balance with such a meeting (or for a single product, with its falling apart at kT/h). They're forward rates, in the limit of high pressure, with any complex in a steady state. An error of 10 kJ/mol changes one eightfold at 300 °C. The shared entropies' error can be tenfold too, and isn't in the spread."}, "known_errors": ["Against measurements on small molecules, ωB97M-V missed three of our five marks. Its reaction enthalpies are off by 7 kJ/mol on average (8%) in 27 cases with no transition metal, which passed, and by 20 (24%) in 14 with one, which missed. Its 16 rates of abstraction are off threefold on average, which passed. Its 12 other rates are off twentyfold, and their changes between like cases by 106%, which missed. The worst are its only two of transition metals: Ti(NMe2)4 with NH3 is ten million times too slow, for no known reason, and Fe(CO)4 with H2, which changes spin, 20,000 times too fast. Its 20 activation energies are off by 7 kJ/mol (42%), which missed. In that order CCSD(T), which lacks that Ti case, is off by 6%, 16%, elevenfold, eightfold and 21%. Four more cases have no calculated rate. Nearly all the rates are of silanes and germanes, and none is of Mo, W, Ru, Rh or Ir, nor of an exchange between centres, a silylation, an addition to an oxo or a transfer of O.", "In 47 random cases with a rate, most of them small, a separate search from other random starts gave one over ten times higher in 1 (2%), by 300,000 times, and over ten times lower in 2.", "DFT refines only the potential's lowest saddle for a stage, unless that fails. "], "molecules": {"Al(CH3)2Cl": {"spin": "singlet", "reacting_bonds": ["Al–C 1.94 Å, order 1.10"], "charges_e": ["Al +0.58"], "dipole_D": 2.18, "symmetry_number": 2}, "BBr3": {"spin": "singlet", "reacting_bonds": ["B–Br 1.89 Å, order 1.38"], "charges_e": ["B +0.09"], "dipole_D": 0.0, "symmetry_number": 6}, "Al(CH3)BrCl": {"spin": "singlet", "reacting_bonds": ["Al–Br 2.24 Å, order 1.20"], "charges_e": ["Al +0.53"], "dipole_D": 2.08, "symmetry_number": 1}, "BBr2CH3": {"spin": "singlet", "reacting_bonds": ["B–C 1.55 Å, order 1.23"], "charges_e": ["B +0.14"], "dipole_D": 1.53, "symmetry_number": 2}}, "reaction_enthalpy_at_298_K_kJ_mol": {"ωB97M-V": -107.0, "PW6B95-D3(BJ)": -105.2, "PBE0-D3(BJ)": -105.7, "r²SCAN-D4": -106.3, "CCSD(T)": -106.5, "range": "1.8 kJ/mol, 2% of their mean size", "signs": "agree"}, "of_which_zero_point_kJ_mol": 5.2, "reaction_entropy_at_298_K_J_mol_K": 9.9, "ωB97M-V_reaction_free_energy_at_1_bar_kJ_mol": {"100 °C": -110.7, "200 °C": -111.6, "300 °C": -112.4, "400 °C": -113.1}, "paths": [{"whole_spin": "singlet", "tries": 192, "path": "The lowest found. A lower one may exist.", "stages": [{"saddle_between": "the reactants' complex and the products' complex, by descents in DFT", "imaginary_mode_cm-1": "306i", "enthalpy_over_the_free_reactants_at_298_K_kJ_mol": {"ωB97M-V": 9.7, "PW6B95-D3(BJ)": 6.5, "PBE0-D3(BJ)": 3.6, "r²SCAN-D4": 7.7, "CCSD(T)": 11.6, "range": "8.0 kJ/mol, of values near zero", "signs": "agree"}, "of_which_zero_point_kJ_mol": 4.3, "entropy_at_298_K_J_mol_K": -184.4, "parting": ["Al–C 1.99 Å, order 0.90", "B–Br 1.98 Å, order 1.05"], "forming": ["Al–Br 2.57 Å, order 0.41", "B–C 2.47 Å, order 0.24"], "charge_on_the_first_reactants_atoms_e": -0.15, "structure_Å": "Al 0.00 0.00 0.00; C 0.12 -1.61 1.06; H -0.79 -2.24 1.00; H 0.28 -1.36 2.12; H 0.98 -2.23 0.74; C -1.55 1.24 0.14; H -1.24 1.45 1.19; H -2.62 1.03 0.23; H -1.39 2.16 -0.43; Cl 1.75 1.16 -0.29; Br -3.24 -1.54 -0.87; B -2.17 -0.23 -1.75; Br -2.97 1.18 -2.74; Br -0.40 -0.85 -2.39"}], "lowest_complexes_found": [{"what": "the products' complex", "enthalpy_over_the_free_reactants_at_298_K_kJ_mol": {"ωB97M-V": -150.4, "PW6B95-D3(BJ)": -151.8, "PBE0-D3(BJ)": -157.8, "r²SCAN-D4": -148.9, "range": "8.9 kJ/mol, 6% of their mean size", "signs": "agree"}, "entropy_at_298_K_J_mol_K": -184.3, "parting": ["Al–C 3.83 Å, order 0.00", "B–Br 2.15 Å, order 0.74"], "forming": ["Al–Br 2.42 Å, order 0.70", "B–C 1.57 Å, order 1.31"], "other_bonds_between_the_two": ["Al–Br 2.42 Å, order 0.70", "H–B 2.23 Å, order 0.13"], "charge_on_the_first_reactants_atoms_e": -0.03}]}], "rates": {"°C": [100, 200, 300, 400], "log10_rate_constant_cm3_per_molecule_and_s": {"ωB97M-V": [-17.4, -17.0, -16.7, -16.4], "PW6B95-D3(BJ)": [-17.0, -16.6, -16.4, -16.1], "PBE0-D3(BJ)": [-16.6, -16.3, -16.1, -15.9], "r²SCAN-D4": [-17.1, -16.8, -16.5, -16.2], "CCSD(T)": [-17.7, -17.2, -16.8, -16.5], "range": [1.1, 0.9, 0.7, 0.6]}, "ωB97M-V_log10_chance_per_collision": [-7.8, -7.5, -7.2, -7.0], "ωB97M-V_limited_at_300_°C_by": "a saddle", "ωB97M-V_tunnelling_factor_at_the_highest_saddle": [1.1, 1.0, 1.0, 1.0]}, "run_times": ["search over shapes, conformers and spins, with the learned potential OrbMol-v2, 4 runs (4 to 10 atoms): 14 to 28 s each on 4 vCPUs (AMD EPYC, Intel Xeon).", "ωB97X-D3(BJ) relaxations and vibrations, and single points in four functionals, in PySCF (10 atoms): 141 s on 4 vCPUs (AMD EPYC).", "ωB97X-D3(BJ) relaxations and vibrations, and single points in four functionals, in PySCF, 3 runs (4 to 7 atoms): 96 to 142 s each on 8 vCPUs (AMD EPYC).", "search for a reaction's path, with the learned potential OrbMol-v2, 2 runs (14 atoms): 300 to 641 s each on 16 vCPUs (AMD EPYC).", "ωB97X-D3(BJ) saddle search and vibrations, and single points in four functionals, in PySCF (14 atoms): 1,978 s on 16 vCPUs (AMD EPYC).", "ωB97X-D3(BJ) relaxation of a complex, its vibrations, and single points in four functionals, in PySCF (14 atoms): 1,394 s on 16 vCPUs (AMD EPYC).", "CCSD(T) in a triple-zeta basis, and MP2 in that and a quadruple-zeta one, in PySCF (14 atoms): 4,015 s on 32 vCPUs (AMD EPYC).", "CCSD(T) in a triple-zeta basis, and MP2 in that and a quadruple-zeta one, in PySCF, 4 runs (4 to 10 atoms): 130 to 246 s each on 8 vCPUs (AMD EPYC)."]}